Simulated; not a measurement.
{"formula": "La2Ni3Al5", "space_group": "Cmc2_1", "property": "plasma frequency and Fermi velocity", "method": {"name": "r²SCAN", "program": "The DFT code and BoltzTraP2 26.3.1", "known_error": "In our tests on 28 metals, its plasma frequencies missed the measured ones by 13% in the median and were mostly too high, most of all in the magnets Fe and FeSn, at 1.7 and 2.6 times the measured."}, "notes": ["BoltzTraP2 interpolated the bands from 744 irreducible k-points. The sums over the Fermi surface are at 300 K, without spin–orbit coupling. The plasma frequency is Drude's, unscreened. All electrons are taken to have one mean free path λ, which isn't calculated. Correlations that make electrons heavier are left out."], "values": {"plasma_frequency_eV": 2.78, "rms_fermi_velocity_1e5_m_per_s": 2.8, "resistivity_times_mean_free_path_1e-16_ohm_m2": 19.6, "lowest_plasma_frequency_eV": 1.84, "highest_plasma_frequency_eV": 3.98, "resistivity_times_mean_free_path_along_best_axis_1e-16_ohm_m2": 10.1, "resistivity_times_mean_free_path_along_worst_axis_1e-16_ohm_m2": 39.6}, "structure": {"cell": {"a": 4.219, "b": 24.956, "c": 6.784}, "sites": [["La", "4a", 0, 0.0275, 0], ["La", "4a", 0, 0.3253, 0.0826], ["Ni", "4a", 0, 0.1093, 0.7638], ["Ni", "4a", 0, 0.2704, 0.5942], ["Ni", "4a", 0, 0.4475, 0.7943], ["Al", "4a", 0, 0.0978, 0.3895], ["Al", "4a", 0, 0.2071, 0.902], ["Al", "4a", 0, 0.2128, 0.2863], ["Al", "4a", 0, 0.367, 0.5643], ["Al", "4a", 0, 0.4448, 0.1587]], "relaxed_in": "r²SCAN", "starting_structure": "a guess, made by putting other elements into a known structure and scaling its cell"}, "ground_state": {"method": "r²SCAN", "program": "dft", "energy_above_hull_meV_per_atom": 158, "magnetic_order": "none"}, "notes_on_the_results": {"notes": ["The plasma frequency is 3.98 eV along a, 1.99 along c and 1.84 along b, with a root mean square of 2.78. On their own k-mesh, these sums have 0.67 states per eV and atom at the Fermi level.", "The resistivity times λ is 10.1 × 10⁻¹⁶ Ω m² along a, 34.6 along c and 39.6 along b, with a harmonic mean of 19.6."]}, "run_times": {"this_property": ["r²SCAN single point with band energies, 7 runs (20 atoms, 120 k-points): from 28 s (bands at 62 k-points) to 2.4 min (bands at 320 k-points) on 16 vCPUs (Intel Xeon), summing to 11 min.", "BoltzTraP2, band interpolation and Boltzmann transport, 4 runs (20 atoms, 11 bands): from 3 s (62 irreducible k-points) to 6 s (744 irreducible k-points) on 4 vCPUs (AMD EPYC), summing to 16 s.", "Together these used 3.0 vCPU-hours."]}}